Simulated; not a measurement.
{"material": "I4₁/amd ZrSiO₄(100) on P6₃mc CdBr₂(0001) [4H polytype]", "family": "junctions of semiconductors and insulators", "design": {"substrate": "CdBr2", "film": "ZrSiO4", "fit": 1}, "method": "One abrupt interface between two stoichiometric slabs in vacuum, at 0 K, with the film strained to the substrate. Indices are on the axes of each space group's standard setting. Each crystal was relaxed beforehand in r²SCAN+rVV10 in VASP. The learned potential PET-MAD ranked its faces and endings, and with D3 chose the arrangement, and but for magnetic metals and some other magnets set the film's thinning and inner displacements and each slab's far face, which DFT holds as they are. r²SCAN+rVV10 in our DFT code (PAW, 480 eV, dipole correction) relaxed up to 6 Å on each side of the interface, and the same atoms of each slab alone, for up to three pairs of endings. The values are those of the pair with the highest work of separation less the cost of its two cuts, which is the potential's less what the bare slabs gain in DFT. Band edges are those of the unstrained bulk crystals in HSE06, plus any spin–orbit shift from r²SCAN in VASP, lined up by the atoms' potentials in each slab's middle, and followed to the interface along any field there.", "check_against_measurements": {"summary": "The valence offsets were compared with published measurements on 103 pairs, whatever face was measured, and the conduction offsets on 40, many of them derived from measured gaps. They were 0.91 and 0.93 eV off (root mean square). Half of the valence offsets were within 0.38 eV, but 19 missed by over 1 eV, and the worst by 3.9 eV. Sorted afterwards, those with a face that is said to be made neutral by a partly filled plane, or with a warning of a field, did no better than predicting no change, and those with a gap of over 6 eV were about 1.2 eV off. The work and the dipole are unchecked. About a fifth of the library was added after this comparison: most of its magnets, ordered alloys and semimetals, every crystal of over 24 atoms, and those with Pr, Nd or a noble gas.", "properties": {"valence offset": {"bar": "missed, with a mean error in a change of 0.92 eV, against a bar of 0.35 and 1.76 for predicting no change", "least_change_taken_as_resolved": "0.95 eV"}, "conduction offset": {"bar": "missed, with a mean error in a change of 0.70 eV, against a bar of 0.35 and 1.42 for predicting no change", "least_change_taken_as_resolved": "0.95 eV"}}}, "warnings": ["Nothing tests how far the two crystals would react in time, or whether this interface could be grown. Other faces, endings or oxygen contents can give very different values."], "substrate": {"formula": "CdBr2", "space_group": "P6_3mc", "lattice_lengths_A": [3.99, 3.99, 12.612], "face": "(0001)", "cells_in_the_ending": 1, "outer_planes_before_relaxing": "Br, Cd at 1.6 Å", "on_the_relaxed_bare_face": "each element's outermost atom lies at a depth of 0.0 Å for Br and 1.6 Å for Cd", "hse06_gap_eV": 3.89, "r2scan_rvv10_gap_without_spin_orbit_coupling_eV": 3.42, "spin_orbit_coupling_included": true, "bare_ionisation_energy_eV": 7.82, "bare_electron_affinity_eV": 3.94}, "film": {"formula": "ZrSiO4", "space_group": "I4_1/amd", "lattice_lengths_A": [6.605, 6.605, 5.99], "face": "(100)", "cells_in_the_ending": 1, "outer_planes_before_relaxing": "O₂, Zr₂Si₂O₄ at 1.2 Å, O₂ at 2.4 Å", "on_the_relaxed_bare_face": "each element's outermost atom lies at a depth of 0.0 Å for O, 1.0 Å for Si and 1.2 Å for Zr", "note": "The lattice lengths are the unstrained crystal's, and the bare levels the strained film's.", "hse06_gap_eV": 6.49, "r2scan_rvv10_gap_without_spin_orbit_coupling_eV": 5.27, "spin_orbit_coupling_included": true, "bare_ionisation_energy_eV": 8.95, "bare_electron_affinity_eV": 2.46}, "fit": "2 cells of ZrSiO₄(100) on 6 of CdBr₂(0001), with [010] along [1-100], in 82.7 Å² and 216 atoms; the film is strained by +4.6% and −0.1% in the plane and −0.6% along its normal", "values": {"valence_offset_eV": -1.01, "conduction_offset_eV": 1.59, "work_of_separation_J_per_m2": 0.26, "shortest_distance_across_A": 3.18, "interface_dipole_eV": 0.11, "alignment": "straddling (type I), with the lower conduction edge in CdBr₂ and the higher valence edge in CdBr₂"}, "standard_errors": {}, "definitions": {"valence_offset_eV": "The film's valence edge less the substrate's.", "conduction_offset_eV": "The film's conduction edge less the substrate's.", "work_of_separation_J_per_m2": "The energy to part the interface into two relaxed slabs, with the film still strained.", "shortest_distance_across_A": "The shortest distance between an atom of the substrate and one of the film.", "interface_dipole_eV": "How far joining raises the film's levels against the substrate's, from where a common vacuum level puts them."}, "search": ["the learned potential PET-MAD, with D3's dispersion, relaxed 32 placings, and has a work of separation of 0.24 J/m² for this one", "CdBr₂ ends, before relaxing and in one cell of its face, in Br, Cd at 1.6 Å", "ZrSiO₄ ends, before relaxing and in one cell of its face, in O₂, Zr₂Si₂O₄ at 1.2 Å, O₂ at 2.4 Å", "this CdBr₂ is the 4H polytype, with four planes of anions to a repeat"], "other_endings": [], "bonding": "shortest distance across 3.18 Å (O–Br, the film's atom first); contacts within 1.17 times their covalent radii and 0.7 Å of both atoms' shortest: none", "structure": {"cell_A": [[0.0, 6.911, 0.0], [-11.97, 0.0, 0.0], [0.0, 0.0, 57.6]], "symbols": "Br Cd Br Br Cd Br Br Cd Br Br Cd Br Br Cd Br Br Cd Br Br Cd Br Br Cd Br Br Cd Br Br Cd Br Br Cd Br Br Cd Br Br Cd Br Br Cd Br Br Cd Br Br Cd Br Br Cd Br Br Cd Br Br Cd Br Br Cd Br Br Cd Br Br Cd Br Br Cd Br Br Cd Br O O Zr Zr Si Si O O O O O O O O Zr Zr Si Si O O O O O O O O Zr Zr Si Si O O O O O O O O Zr Zr Si Si O O O O O O O O Zr Zr Si Si O O O O O O O O Zr Zr Si Si O O O O O O O O Zr Zr Si Si O O O O O O O O Zr Zr Si Si O O O O O O O O Zr Zr Si Si O O O O O O O O Zr Zr Si Si O O O O O O O O Zr Zr Si Si O O O O O O O O Zr Zr Si Si O O O O O O", "substrate_atoms": 72, "positions_from_the_learned_potential_A": [[-7.98, 2.3, 7.16], [-5.98, 1.15, 8.73], [-7.98, 6.91, 10.29], [-5.98, 1.15, 13.43], [-7.98, 2.3, 15.0], [-7.98, 0.0, 16.57], [-7.98, 2.3, 19.73], [-5.98, 1.15, 21.31], [-7.98, 0.0, 22.88], [-5.99, 1.12, 26.04], [-7.98, 2.32, 27.54], [-7.99, 0.01, 29.2], [-9.97, 5.75, 7.16], [-7.98, 4.6, 8.73], [-9.97, 3.45, 10.29], [-7.98, 4.61, 13.43], [-9.97, 5.76, 15.0], [-9.97, 3.46, 16.57], [-9.97, 5.76, 19.73], [-7.98, 4.61, 21.31], [-9.97, 3.46, 22.88], [-7.98, 4.65, 26.02], [-9.98, 5.77, 27.6], [-9.95, 3.49, 29.1], [-3.99, 2.3, 7.16], [-1.99, 1.15, 8.73], [-3.99, 6.91, 10.29], [-2.0, 1.15, 13.43], [-3.99, 2.3, 15.0], [-3.99, 0.0, 16.57], [-3.99, 2.3, 19.73], [-2.0, 1.15, 21.31], [-3.99, 0.0, 22.88], [-2.01, 1.2, 26.02], [-4.0, 2.29, 27.63], [-3.96, 6.87, 29.12], [-5.98, 5.75, 7.16], [-3.99, 4.6, 8.73], [-5.98, 3.45, 10.29], [-3.99, 4.61, 13.43], [-5.98, 5.76, 15.0], [-5.98, 3.46, 16.57], [-5.98, 5.76, 19.73], [-3.99, 4.61, 21.31], [-5.98, 3.46, 22.88], [-3.99, 4.57, 26.04], [-5.99, 5.74, 27.63], [-6.02, 3.42, 29.12], [-11.97, 2.3, 7.16], [-9.97, 1.15, 8.73], [-11.97, 6.91, 10.29], [-9.97, 1.15, 13.43], [-0.0, 2.3, 15.0], [0.0, 0.0, 16.57], [-0.0, 2.3, 19.73], [-9.97, 1.15, 21.31], [0.0, 0.0, 22.88], [-9.97, 1.14, 26.03], [-0.0, 2.32, 27.6], [-0.03, 0.03, 29.1], [-1.99, 5.75, 7.16], [-11.97, 4.6, 8.73], [-2.0, 3.45, 10.29], [-0.0, 4.61, 13.43], [-2.0, 5.76, 15.0], [-2.0, 3.46, 16.57], [-2.0, 5.76, 19.73], [-0.0, 4.61, 21.31], [-2.0, 3.46, 22.88], [-0.02, 4.6, 26.03], [-2.0, 5.78, 27.54], [-2.0, 3.46, 29.2], [-1.5, 5.23, 50.44], [-2.5, 1.77, 50.43], [-10.15, 1.77, 49.24], [-11.8, 5.23, 49.24], [-8.72, 5.22, 49.39], [-1.26, 1.77, 49.39], [-9.84, 4.0, 49.41], [-0.14, 2.99, 49.41], [-9.84, 6.44, 49.4], [-0.14, 0.55, 49.41], [-2.26, 1.77, 48.05], [-1.73, 5.23, 48.05], [-10.63, 1.77, 47.2], [-11.33, 5.23, 47.2], [-1.26, 5.23, 46.0], [-8.72, 1.77, 46.0], [-11.74, 1.77, 46.0], [-10.21, 5.23, 46.0], [-0.82, 0.52, 45.99], [-9.16, 6.48, 45.99], [-0.82, 3.02, 45.99], [-9.16, 3.98, 45.99], [-11.3, 5.23, 44.79], [-10.65, 1.77, 44.79], [-1.67, 5.23, 43.92], [-2.32, 1.77, 43.92], [-10.22, 1.77, 42.71], [-11.73, 5.23, 42.71], [-8.76, 5.23, 42.71], [-1.22, 1.77, 42.71], [-9.81, 3.98, 42.71], [-0.18, 3.03, 42.71], [-9.81, 6.48, 42.71], [-0.17, 0.52, 42.71], [-2.32, 1.77, 41.5], [-1.67, 5.23, 41.5], [-10.65, 1.78, 40.64], [-11.3, 5.23, 40.64], [-1.25, 5.23, 39.43], [-8.74, 1.77, 39.43], [-11.75, 1.77, 39.43], [-10.2, 5.23, 39.43], [-0.83, 0.52, 39.43], [-9.15, 6.48, 39.43], [-0.83, 3.02, 39.43], [-9.15, 3.98, 39.43], [-11.3, 5.23, 38.22], [-10.65, 1.77, 38.22], [-1.67, 5.23, 37.35], [-2.32, 1.77, 37.35], [-10.24, 1.77, 36.15], [-11.71, 5.23, 36.15], [-8.75, 5.23, 36.14], [-1.23, 1.77, 36.14], [-9.8, 3.98, 36.15], [-0.18, 3.02, 36.15], [-9.8, 6.48, 36.15], [-0.18, 0.52, 36.15], [-2.35, 1.77, 34.94], [-1.65, 5.23, 34.93], [-10.7, 1.77, 34.09], [-11.25, 5.22, 34.09], [-1.18, 5.22, 32.9], [-8.8, 1.76, 32.9], [-11.72, 1.76, 32.77], [-10.23, 5.21, 32.77], [-0.86, 0.54, 32.74], [-9.12, 6.44, 32.75], [-0.86, 2.98, 32.75], [-9.12, 3.99, 32.74], [-11.47, 5.2, 31.71], [-10.49, 1.75, 31.71], [-7.49, 5.23, 50.44], [-8.48, 1.77, 50.43], [-4.17, 1.77, 49.24], [-5.81, 5.23, 49.24], [-2.74, 5.22, 49.39], [-7.24, 1.77, 49.39], [-3.86, 4.0, 49.41], [-6.12, 2.99, 49.41], [-3.86, 6.44, 49.4], [-6.12, 0.55, 49.41], [-8.25, 1.77, 48.05], [-7.71, 5.23, 48.05], [-4.64, 1.77, 47.2], [-5.34, 5.23, 47.2], [-7.25, 5.23, 46.0], [-2.73, 1.77, 46.0], [-5.76, 1.77, 46.0], [-4.22, 5.23, 46.0], [-6.81, 0.52, 45.99], [-3.17, 6.48, 45.99], [-6.81, 3.02, 45.99], [-3.17, 3.98, 45.99], [-5.32, 5.23, 44.79], [-4.67, 1.77, 44.79], [-7.66, 5.23, 43.92], [-8.31, 1.77, 43.92], [-4.24, 1.77, 42.71], [-5.74, 5.23, 42.71], [-2.77, 5.23, 42.71], [-7.21, 1.77, 42.71], [-3.82, 3.98, 42.71], [-6.16, 3.03, 42.71], [-3.82, 6.48, 42.71], [-6.16, 0.52, 42.71], [-8.31, 1.77, 41.5], [-7.66, 5.23, 41.5], [-4.67, 1.78, 40.64], [-5.31, 5.23, 40.64], [-7.23, 5.23, 39.43], [-2.75, 1.77, 39.43], [-5.77, 1.77, 39.43], [-4.21, 5.23, 39.43], [-6.81, 0.52, 39.43], [-3.17, 6.48, 39.43], [-6.82, 3.02, 39.43], [-3.17, 3.98, 39.43], [-5.32, 5.23, 38.22], [-4.67, 1.77, 38.22], [-7.66, 5.23, 37.35], [-8.31, 1.77, 37.35], [-4.25, 1.77, 36.15], [-5.73, 5.23, 36.15], [-2.77, 5.23, 36.14], [-7.21, 1.77, 36.14], [-3.82, 3.98, 36.15], [-6.17, 3.02, 36.15], [-3.82, 6.48, 36.15], [-6.16, 0.52, 36.14], [-8.33, 1.77, 34.94], [-7.63, 5.23, 34.94], [-4.72, 1.77, 34.09], [-5.26, 5.23, 34.09], [-7.17, 5.23, 32.9], [-2.81, 1.78, 32.9], [-5.73, 1.78, 32.76], [-4.25, 5.24, 32.76], [-6.85, 0.56, 32.75], [-3.13, 6.46, 32.74], [-6.85, 3.0, 32.74], [-3.13, 4.01, 32.74], [-5.48, 5.25, 31.71], [-4.5, 1.8, 31.71]], "relaxed_positions_A": [[-7.98, 2.3, 7.16], [-5.98, 1.15, 8.73], [-7.98, 6.91, 10.29], [-5.98, 1.15, 13.43], [-7.98, 2.3, 15.0], [-7.98, 0.0, 16.57], [-7.98, 2.3, 19.73], [-5.98, 1.15, 21.31], [-7.98, 0.0, 22.88], [-5.99, 1.12, 26.05], [-7.98, 2.32, 27.54], [-7.98, 0.01, 29.23], [-9.97, 5.75, 7.16], [-7.98, 4.6, 8.73], [-9.97, 3.45, 10.29], [-7.98, 4.61, 13.43], [-9.97, 5.76, 15.0], [-9.97, 3.46, 16.57], [-9.97, 5.76, 19.73], [-7.98, 4.61, 21.31], [-9.97, 3.46, 22.88], [-7.98, 4.65, 26.02], [-9.98, 5.78, 27.61], [-9.95, 3.5, 29.11], [-3.99, 2.3, 7.16], [-1.99, 1.15, 8.73], [-3.99, 6.91, 10.29], [-2.0, 1.15, 13.43], [-3.99, 2.3, 15.0], [-3.99, 0.0, 16.57], [-3.99, 2.3, 19.73], [-2.0, 1.15, 21.31], [-3.99, 0.0, 22.88], [-2.01, 1.2, 26.02], [-3.99, 2.29, 27.63], [-3.96, 6.87, 29.13], [-5.98, 5.75, 7.16], [-3.99, 4.6, 8.73], [-5.98, 3.45, 10.29], [-3.99, 4.61, 13.43], [-5.98, 5.76, 15.0], [-5.98, 3.46, 16.57], [-5.98, 5.76, 19.73], [-3.99, 4.61, 21.31], [-5.98, 3.46, 22.88], [-4.0, 4.57, 26.05], [-5.99, 5.74, 27.63], [-6.03, 3.41, 29.13], [-11.97, 2.3, 7.16], [-9.97, 1.15, 8.73], [-11.97, 6.91, 10.29], [-9.97, 1.15, 13.43], [0.0, 2.3, 15.0], [0.0, 0.0, 16.57], [0.0, 2.3, 19.73], [-9.97, 1.15, 21.31], [0.0, 0.0, 22.88], [-9.97, 1.15, 26.03], [-0.01, 2.32, 27.61], [-0.04, 0.04, 29.12], [-1.99, 5.75, 7.16], [-11.97, 4.6, 8.73], [-2.0, 3.45, 10.29], [0.0, 4.61, 13.43], [-2.0, 5.76, 15.0], [-2.0, 3.46, 16.57], [-2.0, 5.76, 19.73], [0.0, 4.61, 21.31], [-2.0, 3.46, 22.88], [-0.01, 4.6, 26.03], [-2.0, 5.78, 27.54], [-2.0, 3.47, 29.23], [-1.5, 5.22, 50.43], [-2.5, 1.77, 50.43], [-10.15, 1.77, 49.23], [-11.8, 5.22, 49.23], [-8.72, 5.22, 49.38], [-1.26, 1.77, 49.38], [-9.84, 4.0, 49.4], [-0.14, 2.99, 49.4], [-9.84, 6.44, 49.4], [-0.14, 0.55, 49.4], [-2.26, 1.77, 48.04], [-1.73, 5.22, 48.04], [-10.63, 1.77, 47.2], [-11.33, 5.22, 47.2], [-1.26, 5.23, 45.99], [-8.72, 1.77, 45.99], [-11.74, 1.77, 45.99], [-10.21, 5.22, 45.99], [-0.82, 0.52, 45.99], [-9.16, 6.48, 45.99], [-0.82, 3.02, 45.98], [-9.16, 3.97, 45.98], [-11.3, 5.23, 44.78], [-10.65, 1.77, 44.78], [-1.67, 5.23, 43.92], [-2.32, 1.77, 43.92], [-10.22, 1.77, 42.71], [-11.73, 5.23, 42.71], [-8.76, 5.23, 42.71], [-1.22, 1.77, 42.71], [-9.81, 3.97, 42.71], [-0.18, 3.02, 42.71], [-9.81, 6.48, 42.71], [-0.17, 0.52, 42.7], [-2.32, 1.77, 41.5], [-1.67, 5.23, 41.5], [-10.65, 1.77, 40.63], [-11.3, 5.22, 40.63], [-1.25, 5.23, 39.42], [-8.74, 1.77, 39.42], [-11.75, 1.77, 39.42], [-10.2, 5.23, 39.42], [-0.83, 0.52, 39.42], [-9.15, 6.48, 39.42], [-0.83, 3.02, 39.42], [-9.15, 3.98, 39.42], [-11.3, 5.23, 38.21], [-10.65, 1.77, 38.21], [-1.67, 5.23, 37.35], [-2.32, 1.77, 37.35], [-10.24, 1.77, 36.14], [-11.71, 5.23, 36.14], [-8.75, 5.23, 36.14], [-1.23, 1.77, 36.14], [-9.8, 3.98, 36.14], [-0.18, 3.02, 36.14], [-9.8, 6.48, 36.14], [-0.18, 0.52, 36.14], [-2.35, 1.77, 34.93], [-1.65, 5.23, 34.93], [-10.71, 1.77, 34.09], [-11.25, 5.22, 34.09], [-1.19, 5.22, 32.89], [-8.8, 1.76, 32.89], [-11.72, 1.76, 32.76], [-10.23, 5.21, 32.76], [-0.87, 0.54, 32.74], [-9.11, 6.43, 32.75], [-0.87, 2.98, 32.75], [-9.11, 4.0, 32.74], [-11.47, 5.2, 31.71], [-10.48, 1.74, 31.71], [-7.49, 5.22, 50.43], [-8.48, 1.77, 50.43], [-4.17, 1.77, 49.23], [-5.81, 5.22, 49.23], [-2.74, 5.22, 49.38], [-7.24, 1.77, 49.38], [-3.86, 4.0, 49.4], [-6.12, 2.99, 49.4], [-3.86, 6.44, 49.4], [-6.12, 0.55, 49.4], [-8.25, 1.77, 48.04], [-7.72, 5.22, 48.04], [-4.64, 1.77, 47.2], [-5.34, 5.22, 47.2], [-7.25, 5.23, 45.99], [-2.73, 1.77, 45.99], [-5.76, 1.77, 45.99], [-4.22, 5.22, 45.99], [-6.81, 0.52, 45.99], [-3.17, 6.48, 45.99], [-6.81, 3.02, 45.98], [-3.17, 3.97, 45.98], [-5.32, 5.23, 44.78], [-4.67, 1.77, 44.78], [-7.66, 5.23, 43.92], [-8.31, 1.77, 43.92], [-4.24, 1.77, 42.71], [-5.74, 5.23, 42.71], [-2.77, 5.23, 42.71], [-7.21, 1.77, 42.71], [-3.82, 3.97, 42.71], [-6.16, 3.02, 42.71], [-3.82, 6.48, 42.71], [-6.16, 0.52, 42.7], [-8.31, 1.77, 41.5], [-7.66, 5.23, 41.5], [-4.67, 1.77, 40.63], [-5.31, 5.22, 40.63], [-7.23, 5.23, 39.42], [-2.75, 1.77, 39.42], [-5.77, 1.77, 39.42], [-4.22, 5.23, 39.42], [-6.81, 0.52, 39.42], [-3.17, 6.48, 39.42], [-6.82, 3.02, 39.42], [-3.17, 3.98, 39.42], [-5.32, 5.23, 38.21], [-4.67, 1.77, 38.21], [-7.66, 5.23, 37.35], [-8.31, 1.77, 37.35], [-4.25, 1.77, 36.14], [-5.73, 5.23, 36.14], [-2.77, 5.23, 36.14], [-7.21, 1.77, 36.14], [-3.82, 3.98, 36.14], [-6.17, 3.02, 36.14], [-3.82, 6.48, 36.14], [-6.16, 0.52, 36.14], [-8.34, 1.77, 34.93], [-7.63, 5.23, 34.93], [-4.72, 1.77, 34.09], [-5.26, 5.23, 34.09], [-7.17, 5.23, 32.89], [-2.81, 1.77, 32.89], [-5.73, 1.78, 32.76], [-4.25, 5.23, 32.76], [-6.85, 0.56, 32.75], [-3.13, 6.45, 32.74], [-6.85, 3.0, 32.74], [-3.13, 4.01, 32.75], [-5.48, 5.25, 31.71], [-4.5, 1.79, 31.71]], "largest_force_eV_per_A": 0.045}, "notes_on_the_results": {"warnings": ["In the slab of ZrSiO₄, the elements' potentials have shifted from the bulk's by amounts that differ by 0.29 eV, and their mean places its edges."]}, "run_times": ["structure search with the learned potential PET-MAD and D3 (216 atoms): 675 s on 16 vCPUs (AMD EPYC).", "r²SCAN+rVV10 potentials and edges of a bulk crystal in our DFT code, 2 runs (6 to 12 atoms): 5 s each on 16 vCPUs (AMD EPYC).", "HSE06 band edges of a bulk crystal in our DFT code, 2 runs (6 to 12 atoms): 9 s each on 16 vCPUs (AMD EPYC).", "r²SCAN+rVV10 relaxation of a slab in our DFT code, 3 runs (72 to 216 atoms): 43 to 421 s each on 16 vCPUs (Intel Xeon).", "r²SCAN+rVV10 single point of a slab in our DFT code, 3 runs (72 to 216 atoms): 43 to 395 s each on 16 vCPUs (Intel Xeon)."]}